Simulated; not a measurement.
{"material": "C2/m Y₂Si₂O₇(010) on Fm-3m Mg₂Sn(110)", "family": "junctions of semiconductors and insulators", "design": {"substrate": "Mg2Sn", "film": "Y2Si2O7", "fit": 1}, "method": "One abrupt interface between two stoichiometric slabs in vacuum, at 0 K, with the film strained to the substrate. Indices are on the axes of each space group's standard setting. Each crystal was relaxed beforehand in r²SCAN+rVV10 in VASP. The learned potential PET-MAD ranked its faces and endings, and with D3 chose the arrangement, and but for magnetic metals and some other magnets set the film's thinning and inner displacements and each slab's far face, which DFT holds as they are. r²SCAN+rVV10 in our DFT code (PAW, 480 eV, dipole correction) relaxed up to 6 Å on each side of the interface, and the same atoms of each slab alone, for up to three pairs of endings. The values are those of the pair with the highest work of separation less the cost of its two cuts, which is the potential's less what the bare slabs gain in DFT. Band edges are those of the unstrained bulk crystals in HSE06, plus any spin–orbit shift from r²SCAN in VASP, lined up by the atoms' potentials in each slab's middle, and followed to the interface along any field there.", "check_against_measurements": {"summary": "The valence offsets were compared with published measurements on 103 pairs, whatever face was measured, and the conduction offsets on 40, many of them derived from measured gaps. They were 0.91 and 0.93 eV off (root mean square). Half of the valence offsets were within 0.38 eV, but 19 missed by over 1 eV, and the worst by 3.9 eV. Sorted afterwards, those with a face that is said to be made neutral by a partly filled plane, or with a warning of a field, did no better than predicting no change, and those with a gap of over 6 eV were about 1.2 eV off. The work and the dipole are unchecked. About a fifth of the library was added after this comparison: most of its magnets, ordered alloys and semimetals, every crystal of over 24 atoms, and those with Pr, Nd or a noble gas.", "properties": {"valence offset": {"bar": "missed, with a mean error in a change of 0.92 eV, against a bar of 0.35 and 1.76 for predicting no change", "least_change_taken_as_resolved": "0.95 eV"}, "conduction offset": {"bar": "missed, with a mean error in a change of 0.70 eV, against a bar of 0.35 and 1.42 for predicting no change", "least_change_taken_as_resolved": "0.95 eV"}}}, "known_limit": "Our DFT code often warns that a k-mesh, which is shifted off Γ, lacks the crystal's symmetry. For 107 bulk crystals with that warning, the HSE06 gaps were within 0.1 eV of VASP's. Its effect on the slabs is untested.", "warnings": ["Nothing tests how far the two crystals would react in time, or whether this interface could be grown. Other faces, endings or oxygen contents can give very different values."], "caution": "Some of these results are doubtful; see the notes after them.", "substrate": {"formula": "Mg2Sn", "space_group": "Fm-3m", "lattice_lengths_A": [6.737, 6.737, 6.737], "face": "(110)", "cells_in_the_ending": 1, "outer_planes_before_relaxing": "Mg₂Sn, Mg₂Sn at 2.4 Å", "on_the_relaxed_bare_face": "each element's outermost atom lies at a depth of 0.0 Å for Sn and 0.3 Å for Mg", "hse06_gap_eV": 0.04, "r2scan_rvv10_gap_without_spin_orbit_coupling_eV": 0.2, "spin_orbit_coupling_included": true, "bare_ionisation_energy_eV": 3.9, "bare_electron_affinity_eV": 3.86}, "film": {"formula": "Y2Si2O7", "space_group": "C2/m", "lattice_lengths_A": [6.876, 8.965, 4.718], "face": "(010)", "cells_in_the_ending": 1, "outer_planes_before_relaxing": "Y, O₂ at 0.4 Å, Si₂O₃ at 1.7 Å", "on_the_relaxed_bare_face": "each element's outermost atom lies at a depth of 0.0 Å for Y, 0.1 Å for O and 1.4 Å for Si", "note": "The lattice lengths are the unstrained crystal's, and the bare levels the strained film's.", "hse06_gap_eV": 6.62, "r2scan_rvv10_gap_without_spin_orbit_coupling_eV": 5.37, "spin_orbit_coupling_included": true, "bare_ionisation_energy_eV": 6.31, "bare_electron_affinity_eV": -0.31}, "fit": "3 cells of Y₂Si₂O₇(010) on 3 of Mg₂Sn(110), with [001] along [1-10], in 96.3 Å² and 255 atoms; the film is strained by +1.9% and −0.9% in the plane and −0.1% along its normal", "values": {"valence_offset_eV": -4.7, "conduction_offset_eV": 1.87, "work_of_separation_J_per_m2": 0.97, "shortest_distance_across_A": 1.93, "interface_dipole_eV": -2.3, "alignment": "straddling (type I), with the lower conduction edge in Mg₂Sn and the higher valence edge in Mg₂Sn"}, "standard_errors": {}, "definitions": {"valence_offset_eV": "The film's valence edge less the substrate's.", "conduction_offset_eV": "The film's conduction edge less the substrate's.", "work_of_separation_J_per_m2": "The energy to part the interface into two relaxed slabs, with the film still strained.", "shortest_distance_across_A": "The shortest distance between an atom of the substrate and one of the film.", "interface_dipole_eV": "How far joining raises the film's levels against the substrate's, from where a common vacuum level puts them."}, "search": ["the learned potential PET-MAD, with D3's dispersion, relaxed 32 placings, and has a work of separation of 1.03 J/m² for this one", "Mg₂Sn ends, before relaxing and in one cell of its face, in Mg₂Sn, Mg₂Sn at 2.4 Å", "Y₂Si₂O₇ ends, before relaxing and in one cell of its face, in Y, O₂ at 0.4 Å, Si₂O₃ at 1.7 Å"], "other_endings": [], "bonding": "shortest distance across 1.93 Å (O–Mg, the film's atom first); contacts within 1.17 times their covalent radii and 0.7 Å of both atoms' shortest: O–Mg 4.2 per nm² at 1.93–1.99 Å, Y–Sn 4.2 per nm² at 3.12–3.58 Å, Y–Mg 3.1 per nm² at 3.45–3.76 Å", "structure": {"cell_A": [[4.764, 0.0, 0.0], [0.0, 20.212, 0.0], [0.0, 0.0, 60.48]], "symbols": "Mg Mg Sn Mg Mg Sn Mg Mg Sn Mg Mg Sn Mg Mg Sn Mg Mg Sn Mg Mg Sn Mg Mg Sn Mg Mg Sn Mg Mg Sn Mg Mg Sn Mg Mg Sn Mg Mg Sn Mg Mg Sn Mg Mg Sn Mg Mg Sn Mg Mg Sn Mg Mg Sn Mg Mg Sn Mg Mg Sn Mg Mg Sn Mg Mg Sn Mg Mg Sn Mg Mg Sn Mg Mg Sn Mg Mg Sn Mg Mg Sn Mg Mg Sn Mg Mg Sn Mg Mg Sn Y O O Si Si O O O O O Y Y O O Si Si O O O O O Y Y O O Si Si O O O O O Y Y O O Si Si O O O O O Y Y O O Si Si O O O O O Y Y O O Si Si O O O O O Y Y O O Si Si O O O O O Y Y O O Si Si O O O O O Y Y O O Si Si O O O O O Y Y O O Si Si O O O O O Y Y O O Si Si O O O O O Y Y O O Si Si O O O O O Y Y O O Si Si O O O O O Y Y O O Si Si O O O O O Y Y O O Si Si O O O O O Y", "substrate_atoms": 90, "positions_from_the_learned_potential_A": [[0.0, 4.91, 7.86], [0.0, 1.83, 7.86], [2.38, 3.37, 7.57], [2.38, 1.73, 10.04], [2.38, 5.0, 10.04], [4.76, 0.0, 10.07], [0.0, 5.05, 12.47], [0.0, 1.68, 12.47], [2.38, 3.37, 12.47], [2.38, 1.68, 14.85], [2.38, 5.05, 14.85], [0.0, 0.0, 14.85], [0.0, 5.05, 17.23], [0.0, 1.68, 17.23], [2.38, 3.37, 17.23], [2.38, 1.68, 19.61], [2.38, 5.05, 19.61], [0.0, 0.0, 19.61], [0.0, 5.05, 21.99], [0.0, 1.68, 21.99], [2.38, 3.37, 21.99], [2.38, 1.68, 24.38], [2.38, 5.05, 24.38], [0.0, 0.0, 24.38], [4.71, 5.02, 27.0], [4.7, 1.77, 26.68], [2.33, 3.36, 26.79], [2.28, 0.86, 28.33], [3.44, 4.97, 31.12], [4.66, 0.09, 29.52], [0.0, 11.65, 7.86], [0.0, 8.56, 7.86], [2.38, 10.11, 7.57], [2.38, 8.47, 10.04], [2.38, 11.74, 10.04], [4.76, 6.74, 10.07], [0.0, 11.79, 12.47], [0.0, 8.42, 12.47], [2.38, 10.11, 12.47], [2.38, 8.42, 14.85], [2.38, 11.79, 14.85], [0.0, 6.74, 14.85], [0.0, 11.79, 17.23], [0.0, 8.42, 17.23], [2.38, 10.11, 17.23], [2.38, 8.42, 19.61], [2.38, 11.79, 19.61], [0.0, 6.74, 19.61], [0.0, 11.79, 21.99], [0.0, 8.42, 21.99], [2.38, 10.11, 21.99], [2.38, 8.42, 24.38], [2.38, 11.79, 24.38], [0.0, 6.74, 24.38], [0.03, 11.82, 26.72], [4.71, 8.36, 26.77], [2.37, 10.11, 26.8], [2.31, 7.92, 28.74], [2.48, 12.0, 28.95], [4.71, 6.7, 29.26], [0.0, 18.38, 7.86], [0.0, 15.3, 7.86], [2.38, 16.84, 7.57], [2.38, 15.21, 10.04], [2.38, 18.48, 10.04], [4.76, 13.48, 10.07], [0.0, 18.53, 12.47], [0.0, 15.16, 12.47], [2.38, 16.84, 12.47], [2.38, 15.16, 14.85], [2.38, 18.53, 14.85], [0.0, 13.47, 14.85], [0.0, 18.53, 17.23], [0.0, 15.16, 17.23], [2.38, 16.84, 17.23], [2.38, 15.16, 19.61], [2.38, 18.53, 19.61], [0.0, 13.47, 19.61], [0.0, 18.53, 21.99], [0.0, 15.16, 21.99], [2.38, 16.84, 21.99], [2.38, 15.16, 24.38], [2.38, 18.53, 24.38], [0.0, 13.47, 24.38], [0.0, 18.68, 27.07], [0.06, 15.33, 26.61], [2.41, 17.01, 26.73], [2.5, 15.16, 28.74], [1.38, 18.26, 31.04], [0.12, 13.63, 28.98], [0.71, 14.85, 52.91], [2.31, 16.39, 52.85], [3.89, 13.3, 52.85], [3.08, 12.92, 51.5], [3.11, 16.77, 51.5], [3.89, 18.21, 51.51], [1.83, 13.98, 51.34], [4.36, 15.71, 51.34], [4.02, 13.03, 50.14], [2.18, 16.66, 50.14], [0.72, 14.84, 49.62], [1.51, 18.21, 48.69], [1.39, 13.24, 48.25], [0.04, 16.44, 48.25], [3.86, 16.3, 46.92], [2.33, 13.38, 46.92], [3.1, 14.84, 46.92], [2.67, 17.4, 46.92], [3.52, 12.29, 46.92], [0.03, 16.43, 45.59], [1.4, 13.26, 45.59], [1.51, 18.21, 45.19], [0.71, 14.84, 44.17], [2.19, 16.62, 43.78], [4.0, 13.06, 43.78], [3.07, 12.93, 42.44], [3.13, 16.75, 42.44], [3.89, 18.21, 42.45], [1.88, 14.03, 42.44], [4.32, 15.66, 42.44], [4.0, 13.06, 41.11], [2.19, 16.62, 41.11], [0.72, 14.84, 40.71], [1.51, 18.21, 39.69], [1.4, 13.25, 39.3], [0.03, 16.43, 39.3], [3.86, 16.3, 37.96], [2.33, 13.38, 37.96], [3.1, 14.84, 37.97], [2.67, 17.4, 37.96], [3.52, 12.29, 37.96], [0.01, 16.46, 36.62], [1.38, 13.29, 36.63], [1.52, 18.22, 36.25], [0.63, 14.86, 35.24], [2.08, 16.69, 34.69], [3.95, 13.13, 34.87], [2.99, 12.9, 33.57], [3.02, 16.81, 33.36], [3.85, 18.24, 33.44], [1.77, 14.0, 33.53], [4.21, 15.7, 33.39], [3.81, 13.05, 32.2], [2.11, 16.7, 31.99], [0.5, 14.56, 31.89], [3.89, 8.11, 52.91], [0.72, 9.66, 52.85], [2.3, 6.56, 52.85], [1.5, 6.18, 51.5], [1.52, 10.03, 51.5], [2.31, 11.48, 51.51], [0.24, 7.25, 51.34], [2.78, 8.97, 51.34], [2.43, 6.3, 50.14], [0.59, 9.92, 50.14], [3.9, 8.11, 49.62], [4.68, 11.48, 48.69], [4.57, 6.51, 48.25], [3.21, 9.7, 48.25], [2.27, 9.56, 46.92], [0.74, 6.65, 46.92], [1.51, 8.1, 46.92], [1.09, 10.66, 46.92], [1.93, 5.55, 46.92], [3.21, 9.69, 45.59], [4.57, 6.52, 45.59], [4.69, 11.47, 45.19], [3.89, 8.1, 44.17], [0.6, 9.88, 43.78], [2.42, 6.33, 43.78], [1.48, 6.19, 42.44], [1.54, 10.02, 42.44], [2.3, 11.47, 42.45], [0.29, 7.29, 42.44], [2.73, 8.92, 42.44], [2.41, 6.32, 41.11], [0.6, 9.89, 41.11], [3.89, 8.1, 40.71], [4.68, 11.47, 39.69], [4.57, 6.51, 39.3], [3.21, 9.69, 39.3], [2.27, 9.56, 37.96], [0.74, 6.65, 37.96], [1.51, 8.1, 37.97], [1.09, 10.66, 37.96], [1.93, 5.55, 37.96], [3.21, 9.69, 36.63], [4.58, 6.49, 36.63], [4.69, 11.47, 36.23], [3.91, 8.09, 35.27], [0.59, 9.81, 34.84], [2.42, 6.28, 34.83], [1.54, 6.16, 33.47], [1.55, 10.01, 33.53], [2.25, 11.46, 33.76], [0.35, 7.27, 33.48], [2.79, 8.94, 33.53], [2.53, 6.29, 32.19], [0.75, 9.82, 32.14], [4.06, 8.26, 31.9], [2.3, 1.37, 52.91], [3.9, 2.92, 52.85], [0.71, 20.03, 52.85], [4.67, 19.66, 51.5], [4.7, 3.3, 51.5], [0.72, 4.74, 51.51], [3.42, 0.51, 51.34], [1.19, 2.23, 51.34], [0.84, 19.77, 50.14], [3.77, 3.18, 50.14], [2.31, 1.37, 49.62], [3.1, 4.74, 48.69], [2.98, 19.98, 48.25], [1.63, 2.96, 48.25], [0.69, 2.82, 46.92], [3.92, 20.12, 46.92], [4.68, 1.37, 46.92], [4.26, 3.93, 46.92], [0.35, 19.02, 46.92], [1.62, 2.96, 45.59], [2.99, 19.99, 45.59], [3.1, 4.74, 45.19], [2.3, 1.37, 44.17], [3.78, 3.14, 43.78], [0.83, 19.8, 43.78], [4.66, 19.67, 42.44], [4.71, 3.28, 42.44], [0.71, 4.74, 42.45], [3.47, 0.56, 42.44], [1.14, 2.18, 42.44], [0.83, 19.8, 41.11], [3.78, 3.15, 41.11], [2.31, 1.37, 40.71], [3.1, 4.74, 39.69], [2.99, 19.99, 39.3], [1.62, 2.96, 39.3], [0.69, 2.82, 37.96], [3.92, 20.12, 37.96], [4.68, 1.37, 37.97], [4.26, 3.93, 37.96], [0.35, 19.02, 37.96], [1.61, 2.94, 36.61], [2.99, 20.02, 36.61], [3.1, 4.72, 36.25], [2.29, 1.37, 35.2], [3.76, 3.15, 34.74], [0.77, 19.85, 34.9], [4.7, 19.64, 33.52], [4.68, 3.3, 33.4], [0.7, 4.74, 33.42], [3.54, 0.59, 33.4], [1.12, 2.19, 33.35], [1.06, 19.69, 32.33], [3.73, 3.25, 32.04], [2.34, 1.31, 31.76]], "relaxed_positions_A": [[0.0, 4.91, 7.86], [0.0, 1.83, 7.86], [2.38, 3.37, 7.57], [2.38, 1.73, 10.04], [2.38, 5.0, 10.04], [4.76, 0.0, 10.07], [0.0, 5.05, 12.47], [0.0, 1.68, 12.47], [2.38, 3.37, 12.47], [2.38, 1.68, 14.85], [2.38, 5.05, 14.85], [0.0, 0.0, 14.85], [0.0, 5.05, 17.23], [0.0, 1.68, 17.23], [2.38, 3.37, 17.23], [2.38, 1.68, 19.61], [2.38, 5.05, 19.61], [0.0, 0.0, 19.61], [0.0, 5.05, 21.99], [0.0, 1.68, 21.99], [2.38, 3.37, 21.99], [2.38, 1.68, 24.38], [2.38, 5.05, 24.38], [0.0, 0.0, 24.38], [4.69, 5.03, 26.92], [4.68, 1.81, 26.62], [2.31, 3.37, 26.87], [2.25, 0.86, 28.32], [3.45, 4.99, 31.1], [4.61, 0.03, 29.52], [0.0, 11.65, 7.86], [0.0, 8.56, 7.86], [2.38, 10.11, 7.57], [2.38, 8.47, 10.04], [2.38, 11.74, 10.04], [4.76, 6.74, 10.07], [0.0, 11.79, 12.47], [0.0, 8.42, 12.47], [2.38, 10.11, 12.47], [2.38, 8.42, 14.85], [2.38, 11.79, 14.85], [0.0, 6.74, 14.85], [0.0, 11.79, 17.23], [0.0, 8.42, 17.23], [2.38, 10.11, 17.23], [2.38, 8.42, 19.61], [2.38, 11.79, 19.61], [0.0, 6.74, 19.61], [0.0, 11.79, 21.99], [0.0, 8.42, 21.99], [2.38, 10.11, 21.99], [2.38, 8.42, 24.38], [2.38, 11.79, 24.38], [0.0, 6.74, 24.38], [0.03, 11.79, 26.69], [4.74, 8.37, 26.78], [2.38, 10.11, 26.84], [2.34, 7.94, 28.77], [2.5, 11.95, 29.07], [4.75, 6.67, 29.25], [0.0, 18.38, 7.86], [0.0, 15.3, 7.86], [2.38, 16.84, 7.57], [2.38, 15.21, 10.04], [2.38, 18.48, 10.04], [4.76, 13.48, 10.07], [0.0, 18.53, 12.47], [0.0, 15.16, 12.47], [2.38, 16.84, 12.47], [2.38, 15.16, 14.85], [2.38, 18.53, 14.85], [0.0, 13.47, 14.85], [0.0, 18.53, 17.23], [0.0, 15.16, 17.23], [2.38, 16.84, 17.23], [2.38, 15.16, 19.61], [2.38, 18.53, 19.61], [0.0, 13.47, 19.61], [0.0, 18.53, 21.99], [0.0, 15.16, 21.99], [2.38, 16.84, 21.99], [2.38, 15.16, 24.38], [2.38, 18.53, 24.38], [0.0, 13.47, 24.38], [-0.01, 18.69, 26.99], [0.06, 15.36, 26.6], [2.41, 17.03, 26.78], [2.52, 15.12, 28.73], [1.5, 18.3, 30.99], [0.14, 13.58, 28.96], [0.72, 14.86, 52.89], [2.32, 16.4, 52.83], [3.9, 13.3, 52.83], [3.09, 12.93, 51.48], [3.12, 16.78, 51.48], [3.9, 18.22, 51.49], [1.84, 13.99, 51.32], [4.37, 15.72, 51.32], [4.03, 13.04, 50.13], [2.19, 16.66, 50.13], [0.73, 14.85, 49.61], [1.52, 18.22, 48.67], [1.4, 13.25, 48.23], [0.04, 16.45, 48.23], [3.87, 16.31, 46.91], [2.34, 13.39, 46.91], [3.1, 14.85, 46.91], [2.68, 17.41, 46.91], [3.53, 12.29, 46.91], [0.04, 16.44, 45.57], [1.4, 13.26, 45.57], [1.52, 18.22, 45.18], [0.72, 14.85, 44.16], [2.2, 16.63, 43.76], [4.01, 13.07, 43.76], [3.08, 12.94, 42.43], [3.13, 16.76, 42.43], [3.9, 18.22, 42.43], [1.89, 14.04, 42.43], [4.32, 15.66, 42.43], [4.01, 13.07, 41.09], [2.2, 16.63, 41.09], [0.73, 14.85, 40.7], [1.52, 18.22, 39.68], [1.41, 13.26, 39.28], [0.04, 16.44, 39.28], [3.87, 16.31, 37.95], [2.34, 13.39, 37.95], [3.1, 14.85, 37.95], [2.68, 17.41, 37.95], [3.53, 12.29, 37.95], [0.02, 16.48, 36.62], [1.39, 13.29, 36.63], [1.53, 18.23, 36.22], [0.63, 14.88, 35.23], [2.09, 16.67, 34.71], [3.94, 13.15, 34.9], [3.0, 12.92, 33.57], [3.04, 16.82, 33.38], [3.86, 18.25, 33.52], [1.77, 14.01, 33.53], [4.22, 15.7, 33.41], [3.84, 13.08, 32.22], [2.14, 16.72, 32.01], [0.53, 14.6, 31.88], [3.9, 8.12, 52.89], [0.73, 9.66, 52.83], [2.31, 6.57, 52.83], [1.5, 6.19, 51.48], [1.53, 10.04, 51.48], [2.31, 11.48, 51.49], [0.25, 7.25, 51.32], [2.78, 8.98, 51.32], [2.44, 6.3, 50.13], [0.6, 9.93, 50.13], [3.9, 8.11, 49.61], [4.69, 11.48, 48.67], [4.58, 6.51, 48.23], [3.22, 9.71, 48.23], [2.28, 9.57, 46.91], [0.75, 6.65, 46.91], [1.52, 8.11, 46.91], [1.09, 10.67, 46.91], [1.94, 5.56, 46.91], [3.22, 9.7, 45.57], [4.58, 6.52, 45.57], [4.7, 11.48, 45.18], [3.9, 8.11, 44.16], [0.61, 9.89, 43.76], [2.42, 6.33, 43.76], [1.49, 6.2, 42.43], [1.55, 10.02, 42.43], [2.31, 11.48, 42.43], [0.3, 7.3, 42.43], [2.74, 8.92, 42.43], [2.42, 6.33, 41.09], [0.61, 9.89, 41.09], [3.9, 8.11, 40.7], [4.69, 11.48, 39.68], [4.58, 6.52, 39.28], [3.22, 9.7, 39.28], [2.28, 9.57, 37.95], [0.75, 6.65, 37.95], [1.52, 8.11, 37.95], [1.09, 10.67, 37.95], [1.94, 5.56, 37.95], [3.22, 9.69, 36.62], [4.58, 6.5, 36.62], [4.7, 11.48, 36.2], [3.92, 8.09, 35.24], [0.6, 9.81, 34.84], [2.42, 6.32, 34.84], [1.55, 6.18, 33.47], [1.56, 10.02, 33.52], [2.26, 11.48, 33.78], [0.35, 7.28, 33.46], [2.8, 8.95, 33.52], [2.55, 6.3, 32.2], [0.75, 9.85, 32.14], [4.06, 8.29, 31.86], [2.31, 1.38, 52.89], [3.9, 2.93, 52.83], [0.72, 20.04, 52.83], [4.68, 19.66, 51.48], [4.71, 3.3, 51.48], [0.73, 4.75, 51.49], [3.43, 0.52, 51.32], [1.2, 2.24, 51.32], [0.85, 19.78, 50.13], [3.77, 3.19, 50.13], [2.31, 1.38, 49.61], [3.1, 4.74, 48.67], [2.99, 19.99, 48.23], [1.63, 2.97, 48.23], [0.69, 2.83, 46.91], [3.93, 20.13, 46.91], [4.69, 1.37, 46.91], [4.27, 3.93, 46.91], [0.35, 19.03, 46.91], [1.63, 2.96, 45.57], [2.99, 20.0, 45.57], [3.11, 4.74, 45.18], [2.31, 1.37, 44.16], [3.79, 3.15, 43.76], [0.83, 19.81, 43.76], [4.66, 19.68, 42.43], [4.72, 3.29, 42.43], [0.72, 4.74, 42.43], [3.48, 0.56, 42.43], [1.15, 2.19, 42.43], [0.83, 19.81, 41.09], [3.79, 3.16, 41.09], [2.31, 1.37, 40.7], [3.1, 4.74, 39.68], [2.99, 19.99, 39.28], [1.63, 2.96, 39.28], [0.69, 2.83, 37.95], [3.93, 20.13, 37.95], [4.69, 1.37, 37.95], [4.27, 3.93, 37.95], [0.35, 19.03, 37.95], [1.62, 2.94, 36.6], [2.99, 20.02, 36.61], [3.11, 4.73, 36.21], [2.31, 1.38, 35.16], [3.78, 3.14, 34.74], [0.77, 19.87, 34.9], [4.72, 19.65, 33.5], [4.7, 3.31, 33.4], [0.72, 4.75, 33.46], [3.56, 0.59, 33.38], [1.14, 2.2, 33.35], [1.09, 19.67, 32.34], [3.74, 3.27, 32.06], [2.36, 1.32, 31.73]], "largest_force_eV_per_A": 0.05}, "notes_on_the_results": {"warnings": ["r²SCAN all but closes Mg₂Sn's gap, so its edges are less sure.", "The joined cell has rearranged, moving an atom of Mg in Mg₂Sn by 2.2 Å, and another search could end elsewhere.", "The crystals have begun to react or mix, and the values include that. These atoms have lost at least half of their shortest bonds to their own crystal, and are bonded to the other: 2 Mg of Mg₂Sn (from Sn to O)."]}, "run_times": ["structure search with the learned potential PET-MAD and D3 (255 atoms): 658 s on 16 vCPUs (AMD EPYC).", "r²SCAN+rVV10 potentials and edges of a bulk crystal in our DFT code, 2 runs (3 to 11 atoms): 4 to 6 s each on 16 vCPUs (AMD EPYC).", "HSE06 band edges of a bulk crystal in our DFT code, 2 runs (3 to 11 atoms): 6 to 8 s each on 16 vCPUs (AMD EPYC).", "r²SCAN+rVV10 relaxation of a slab in our DFT code, 3 runs (90 to 255 atoms): 143 to 3,870 s each on 16 vCPUs (Intel Xeon).", "r²SCAN+rVV10 single point of a slab in our DFT code (255 atoms): 305 s on 60 vCPUs (Intel Xeon).", "r²SCAN+rVV10 single point of a slab in our DFT code, 2 runs (90 to 165 atoms): 83 to 216 s each on 16 vCPUs (AMD EPYC, Intel Xeon)."]}